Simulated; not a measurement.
{"formula": "Fr2MgF4", "space_group": "I4/mmm", "property": "orbital make-up of the electronic states", "method": {"name": "r²SCAN, with Löwdin's projections of the states", "program": "our DFT code", "known_error": "In our tests on 61 crystals, our DFT code and VASP agreed within 0.05 eV on a centre and 1 point on a share nine times in ten, but another choice of orbitals often changes a share by 10 to 60% of itself, and typically moves a centre by 0.1 eV, or by 0.3 for an early metal's d and 0.7 for a metal's p."}, "notes": ["Our DFT code projects the states on free atoms' orbitals, made orthogonal by Löwdin's method, and our own script averages over energy, so counts and shares are approximate.", "A shell's centre is the mean energy of the middle 80% of its filled states, over all its element's atoms, and its marks are the means around their 10% and 90% points. Its count includes its share of the bonds, so a formally empty shell has one too.", "What a shell has below the lowest energy that is counted, as in the 2s bands of N, O and F, is left out, so its count can be short.", "Energies are from the valence-band top, and states are counted down to −12 eV. A shell may have gaps between its marks, so its centre is a mean and needn't be a level. Weight in a distant band can pull a mark far out, and the centre too.", "The shares of the highest filled and the lowest empty state are means over any states that are degenerate with them. Those within 0.3 eV can differ, since a flatter band nearby can outweigh that state.", "The values leave out spin–orbit coupling.", "The remaining notes are on the crystal's structure and ground state.", "Rough estimates, from structures that learned potentials relaxed, put some other structures of this formula higher, and DFT didn't calculate them.", "Nearly all the compounds of Fr from which the hull is built are copies of like elements' compounds, so a missing competing phase is likelier than usual.", "The gap of a halide in r²SCAN is typically 25 to 35% too narrow, by our tests.", "With spin–orbit coupling a gap in r²SCAN is usually too narrow, so it needn't be nearer the real one than the gap without."], "caution": "Some of these results are doubtful; see the notes after them.", "values": {"filled_shells": {"F 2p": {"electrons_per_atom": 5.8, "centre_eV": -0.96, "lower_mark_eV": -2.7, "upper_mark_eV": -0.2}}, "shares_within_0.3_eV_of_the_valence_band_top_percent": {"F 2p": 90, "the rest": 10}, "shares_within_0.3_eV_of_the_conduction_band_bottom_percent": {"F 2p": 1, "the rest": 99}, "shares_of_the_highest_filled_state_percent": {"F 2p": 90, "the rest": 10}, "shares_of_the_lowest_empty_state_percent": {"the rest": 100}}, "structure": {"cell": {"a": 4.232, "c": 15.275}, "sites": [["Fr", "4e", 0, 0, 0.3502], ["Mg", "2a", 0, 0, 0], ["F", "4c", 0, 0.5, 0], ["F", "4e", 0, 0, 0.128]], "relaxed_in": "r²SCAN", "starting_structure": "a guess, made by putting other elements into another crystal's structure, with its cell estimated from like compounds, by learned potentials and a fit to DFT's volumes"}, "ground_state": {"method": "r²SCAN", "program": "our DFT code", "energy_above_hull_meV_per_atom": 4, "magnetic_order": "none"}, "notes_on_the_results": {"notes": ["The rest of the states lies in shells that aren't named, such as most elements' outer s, or in no orbital, as between the atoms. At the conduction-band bottom it is so large that the named shells are a poor description. Most metals' empty p shells aren't projected on, so their neighbours' counts and shares take in part of that weight."]}, "run_times": {"this_property": ["Our DFT code, r²SCAN single point with density of states (7 atoms, 6×6×6 k-mesh, 14×14×14 k-mesh for the density of states): 6 s on 16 vCPUs (AMD EPYC)."]}}